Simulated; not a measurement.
{"series": "Pairs of a vacancy of Si with a defect on a site of Si in silicon, at the charge 0", "what_changes": "the partner", "about": "These values are gathered from the members' own records, and the series may have further members that aren't given here. A pair of members is compared in the methods that have both. The methods disagree on it if two put it in opposite orders, each by more than any stated margin, and it's otherwise too close to tell if one is within that margin. Signs are counted likewise. A percentage is null where the mean size is within the margin. Agreement between methods doesn't show that they're right.", "quantities": [{"quantity": "the relaxation volume, in Å³", "methods_and_checks": ["Plane-wave PAW DFT, from supercells' stresses, with each method on its own lattice. Against measurements, and as a share of their mean size, HSE06 missed the volumes of 12 dopants in Si, Ge, GaAs and diamond by 20% on average, the pressure shifts of 16 levels in Si, Ge, GaAs and InP by 19%, and the traceless dipoles of 6 defects in Si and diamond by 26%, with every clear sign right. Most of those levels' shifts are largely the band's own. No other host was checked, and so no oxide or nitride."], "members": [{"member": "Al on a site of Si", "HSE06": -16.8}, {"member": "As on a site of Si", "HSE06": -15.2, "DD-r²SCAN": -13.8, "r²SCAN": -13.6, "HSEsol": -16.9}, {"member": "B on a site of Si", "HSE06": -22.7, "DD-r²SCAN": -21.6, "r²SCAN": -21.5}, {"member": "Bi on a site of Si", "HSE06": 1.9, "DD-r²SCAN": 2.6, "r²SCAN": 1.7}, {"member": "C on a site of Si", "HSE06": -29.7, "DD-r²SCAN": -28.6, "r²SCAN": -28.7}, {"member": "Ga on a site of Si", "HSE06": -8.2, "DD-r²SCAN": -7.2, "r²SCAN": -7.2}, {"member": "Ge on a site of Si", "HSE06": -20.4, "DD-r²SCAN": -18.5, "r²SCAN": -17.7}, {"member": "In on a site of Si", "HSE06": -12.0, "DD-r²SCAN": -11.7, "r²SCAN": -11.5}, {"member": "N on a site of Si", "HSE06": -34.1, "DD-r²SCAN": -33.0, "r²SCAN": -32.7}, {"member": "S on a site of Si", "HSE06": -23.3, "DD-r²SCAN": -22.1, "r²SCAN": -21.8}, {"member": "Sb on a site of Si", "HSE06": -8.6, "DD-r²SCAN": -6.9, "r²SCAN": -6.5}, {"member": "Se on a site of Si", "HSE06": -10.2, "DD-r²SCAN": -9.5, "r²SCAN": -9.5}, {"member": "Sn on a site of Si", "HSE06": -10.9, "DD-r²SCAN": -10.4, "r²SCAN": -10.2}, {"member": "Te on a site of Si", "HSE06": -4.1, "DD-r²SCAN": -2.9, "r²SCAN": -2.9}, {"member": "Zn on a site of Si", "HSE06": -23.6, "DD-r²SCAN": -23.9, "r²SCAN": -24.0}, {"member": "a vacancy of Si", "HSE06": -28.5, "DD-r²SCAN": -26.6, "r²SCAN": -26.6}], "agreement": {"margin": 0.7, "all methods": {"on_each_member's_sign": {"agree": 15, "disagree": 0}, "on_each_pair's_order": {"agree": 101, "disagree": 0, "too_close_to_tell": 4}}, "DD-r²SCAN against HSE06": {"on_each_member's_sign": {"agree": 15, "disagree": 0}, "on_each_pair's_order": {"agree": 101, "disagree": 0, "too_close_to_tell": 4}, "mean_difference": 1.03, "mean_absolute_difference_as_percent_of_the_mean_size": 6.4, "mean_absolute_difference_in_changes_between_members_as_percent_of_their_mean_size": 5.6}, "r²SCAN against HSE06": {"on_each_member's_sign": {"agree": 15, "disagree": 0}, "on_each_pair's_order": {"agree": 101, "disagree": 0, "too_close_to_tell": 4}, "mean_difference": 1.13, "mean_absolute_difference_as_percent_of_the_mean_size": 7.1, "mean_absolute_difference_in_changes_between_members_as_percent_of_their_mean_size": 7.8}}}]}